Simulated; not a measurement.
{"material": "P-31m Li₂ZrF₆(10-10) on I4/mmm Ca₄As₂O(103)", "family": "junctions of semiconductors and insulators", "design": {"substrate": "Ca4As2O", "film": "Li2ZrF6", "fit": 1}, "method": "One abrupt interface between two stoichiometric slabs in vacuum, at 0 K, with the film strained to the substrate. Indices are on the axes of each space group's standard setting. Each crystal was relaxed beforehand in r²SCAN+rVV10 in VASP. The learned potential PET-MAD ranked its faces and endings, and with D3 chose the arrangement, and but for magnetic metals and some other magnets set the film's thinning and inner displacements and each slab's far face, which DFT holds as they are. r²SCAN+rVV10 in our DFT code (PAW, 480 eV, dipole correction) relaxed up to 6 Å on each side of the interface, and the same atoms of each slab alone, for up to three pairs of endings. The values are those of the pair with the highest work of separation less the cost of its two cuts, which is the potential's less what the bare slabs gain in DFT. Band edges are those of the unstrained bulk crystals in HSE06, plus any spin–orbit shift from r²SCAN in VASP, lined up by the atoms' potentials in each slab's middle, and followed to the interface along any field there.", "check_against_measurements": {"summary": "The valence offsets were compared with published measurements on 103 pairs, whatever face was measured, and the conduction offsets on 40, many of them derived from measured gaps. They were 0.91 and 0.93 eV off (root mean square). Half of the valence offsets were within 0.38 eV, but 19 missed by over 1 eV, and the worst by 3.9 eV. Sorted afterwards, those with a face that is said to be made neutral by a partly filled plane, or with a warning of a field, did no better than predicting no change, and those with a gap of over 6 eV were about 1.2 eV off. The work and the dipole are unchecked. About a fifth of the library was added after this comparison: most of its magnets, ordered alloys and semimetals, every crystal of over 24 atoms, and those with Pr, Nd or a noble gas.", "properties": {"valence offset": {"bar": "missed, with a mean error in a change of 0.92 eV, against a bar of 0.35 and 1.76 for predicting no change", "least_change_taken_as_resolved": "0.95 eV"}, "conduction offset": {"bar": "missed, with a mean error in a change of 0.70 eV, against a bar of 0.35 and 1.42 for predicting no change", "least_change_taken_as_resolved": "0.95 eV"}}}, "known_limit": "Our DFT code often warns that a k-mesh, which is shifted off Γ, lacks the crystal's symmetry. For 107 bulk crystals with that warning, the HSE06 gaps were within 0.1 eV of VASP's. Its effect on the slabs is untested.", "warnings": ["Nothing tests how far the two crystals would react in time, or whether this interface could be grown. Other faces, endings or oxygen contents can give very different values."], "caution": "Some of these results are doubtful; see the notes after them.", "substrate": {"formula": "Ca4As2O", "space_group": "I4/mmm", "lattice_lengths_A": [4.53, 4.53, 15.358], "face": "(103)", "cells_in_the_ending": 1, "outer_planes_before_relaxing": "As, Ca₃ at 1.4 Å, As at 2.8 Å", "on_the_relaxed_bare_face": "each element's outermost atom lies at a depth of 0.0 Å for As, 0.7 Å for Ca and 2.9 Å for O", "hse06_gap_eV": 1.86, "r2scan_rvv10_gap_without_spin_orbit_coupling_eV": 1.55, "spin_orbit_coupling_included": true, "bare_ionisation_energy_eV": 5.02, "bare_electron_affinity_eV": 3.16}, "film": {"formula": "Li2ZrF6", "space_group": "P-31m", "lattice_lengths_A": [4.905, 4.905, 4.611], "face": "(10-10)", "cells_in_the_ending": 1, "outer_planes_before_relaxing": "LiF₂, ZrF₂ at 1.4 Å, LiF₂ at 2.8 Å", "on_the_relaxed_bare_face": "each element's outermost atom lies at a depth of 0.0 Å for F, 0.2 Å for Li and 1.4 Å for Zr", "note": "The lattice lengths are the unstrained crystal's, and the bare levels the strained film's.", "hse06_gap_eV": 8.98, "r2scan_rvv10_gap_without_spin_orbit_coupling_eV": 7.45, "spin_orbit_coupling_included": true, "bare_ionisation_energy_eV": 10.38, "bare_electron_affinity_eV": 1.39}, "fit": "4 cells of Li₂ZrF₆(10-10) on 2 of Ca₄As₂O(103), with [0001] along [010], in 92.9 Å² and 278 atoms; the film is strained by +4.5% and −1.7% in the plane and −0.3% along its normal", "values": {"valence_offset_eV": -6.74, "conduction_offset_eV": 0.38, "work_of_separation_J_per_m2": 1.02, "shortest_distance_across_A": 2.24, "interface_dipole_eV": -1.39, "alignment": "straddling (type I), with the lower conduction edge in Ca₄As₂O and the higher valence edge in Ca₄As₂O"}, "standard_errors": {}, "definitions": {"valence_offset_eV": "The film's valence edge less the substrate's.", "conduction_offset_eV": "The film's conduction edge less the substrate's.", "work_of_separation_J_per_m2": "The energy to part the interface into two relaxed slabs, with the film still strained.", "shortest_distance_across_A": "The shortest distance between an atom of the substrate and one of the film.", "interface_dipole_eV": "How far joining raises the film's levels against the substrate's, from where a common vacuum level puts them."}, "search": ["the learned potential PET-MAD, with D3's dispersion, relaxed 32 placings of 2 pairs of endings, and has a work of separation of 1.29 J/m² for this one", "Ca₄As₂O ends, before relaxing and in one cell of its face, in As, Ca₃ at 1.4 Å, As at 2.8 Å", "Li₂ZrF₆ ends, before relaxing and in one cell of its face, in LiF₂, ZrF₂ at 1.4 Å, LiF₂ at 2.8 Å"], "other_endings": ["in the same DFT with Ca₄As₂O ending in CaO, As at 0.3 Å, Ca₃ at 1.7 Å, which ranks 0.50 J/m² behind: valence offset −6.61 eV, conduction offset +0.52 eV, dipole −0.24 eV and work of separation 0.53 J/m², with a bare ionisation energy of 4.01 eV for Ca₄As₂O and F–Ca nearest across (its joined cell's furthest atom, of O, moved 0.53 Å; less sure, for the start of a reaction or of mixing)"], "bonding": "shortest distance across 2.24 Å (F–Ca, the film's atom first); contacts within 1.17 times their covalent radii and 0.7 Å of both atoms' shortest: F–Ca 9.7 per nm² at 2.24–2.42 Å, Li–As 2.2 per nm² at 2.54–2.76 Å, Zr–As 2.2 per nm² at 2.57–2.66 Å, Li–Ca 1.1 per nm² at 2.89 Å", "structure": {"cell_A": [[4.53, 0.0, 0.0], [0.0, 20.508, 0.0], [0.0, 0.0, 57.6]], "symbols": "Ca O As Ca Ca Ca As Ca O As Ca Ca Ca As Ca O As Ca Ca Ca As Ca O As Ca Ca Ca As Ca O As Ca Ca Ca As Ca O As Ca Ca Ca As Ca O As Ca Ca Ca As Ca O As Ca Ca Ca As Ca O As Ca Ca Ca As Ca O As Ca Ca Ca As Ca O As Ca Ca Ca As Ca O As Ca Ca Ca As Ca O As Ca Ca Ca As Ca O As Ca Ca Ca As F F Li Zr F F Li F F F F Li Zr F F Li F F F F Li Zr F F Li F F F F Li Zr F F Li F F F F Li Zr F F Li F F F F Li Zr F F Li F F F F Li Zr F F Li F F F F Li Zr F F Li F F F F Li Zr F F Li F F F F Li Zr F F Li F F F F Li Zr F F Li F F F F Li Zr F F Li F F F F Li Zr F F Li F F F F Li Zr F F Li F F F F Li Zr F F Li F F F F Li Zr F F Li F F F F Li Zr F F Li F F F F Li Zr F F Li F F F F Li Zr F F Li F F F F Li Zr F F Li F F", "substrate_atoms": 98, "positions_from_the_learned_potential_A": [[2.26, 0.31, 6.68], [4.53, 0.82, 7.08], [4.53, 7.63, 7.32], [2.26, 6.0, 8.44], [2.26, 9.18, 8.4], [4.53, 2.14, 8.87], [2.26, 0.58, 9.95], [4.53, 7.8, 10.25], [2.26, 7.82, 10.27], [4.53, 4.66, 10.46], [2.27, 2.79, 11.85], [2.27, 6.26, 11.9], [2.27, 9.73, 11.95], [4.53, 7.83, 13.3], [0.0, 4.76, 13.6], [2.27, 4.76, 13.6], [0.0, 1.68, 13.9], [0.0, 10.04, 15.25], [2.27, 3.26, 15.3], [2.27, 6.73, 15.34], [4.53, 4.83, 16.69], [0.0, 1.76, 16.99], [2.27, 1.76, 16.99], [2.27, 8.93, 17.29], [0.0, 7.04, 18.64], [2.27, 0.25, 18.69], [2.27, 3.73, 18.74], [4.53, 1.83, 20.08], [2.27, 9.01, 20.38], [0.0, 9.01, 20.38], [2.27, 5.93, 20.69], [0.0, 4.03, 22.03], [0.0, 7.51, 22.08], [2.27, 0.72, 22.13], [2.27, 9.08, 23.47], [2.27, 6.0, 23.78], [0.0, 6.0, 23.78], [2.27, 2.93, 24.08], [4.48, 1.01, 25.55], [4.51, 4.46, 25.45], [0.03, 7.95, 25.48], [2.28, 6.1, 26.78], [2.21, 3.01, 27.18], [4.47, 2.91, 27.13], [0.09, 10.22, 27.4], [2.33, 8.32, 28.65], [4.37, 1.61, 29.04], [4.5, 5.21, 28.88], [2.19, 3.5, 30.06], [4.53, 10.56, 6.68], [2.26, 11.07, 7.08], [2.26, 17.89, 7.32], [4.53, 16.25, 8.44], [4.53, 19.44, 8.4], [2.26, 12.39, 8.87], [4.53, 10.84, 9.95], [2.26, 18.06, 10.25], [4.53, 18.07, 10.27], [2.26, 14.91, 10.46], [0.0, 13.04, 11.85], [-0.0, 16.51, 11.9], [-0.0, 19.98, 11.95], [2.27, 18.09, 13.3], [2.27, 15.01, 13.6], [0.0, 15.01, 13.6], [2.27, 11.94, 13.9], [2.27, 20.29, 15.25], [-0.0, 13.51, 15.3], [-0.0, 16.98, 15.34], [2.27, 15.08, 16.69], [2.27, 12.01, 16.99], [0.0, 12.01, 16.99], [0.0, 19.19, 17.29], [2.27, 17.29, 18.64], [-0.0, 10.51, 18.69], [-0.0, 13.98, 18.74], [2.27, 12.08, 20.08], [-0.0, 19.26, 20.38], [2.27, 19.26, 20.38], [0.0, 16.19, 20.69], [2.27, 14.29, 22.03], [2.27, 17.76, 22.08], [-0.0, 10.98, 22.13], [4.53, 19.33, 23.47], [-0.0, 16.26, 23.78], [2.27, 16.26, 23.78], [0.0, 13.18, 24.08], [2.32, 11.22, 25.51], [2.29, 14.72, 25.43], [2.23, 18.25, 25.51], [4.51, 16.42, 26.83], [0.05, 13.19, 27.1], [2.32, 13.25, 27.23], [2.16, 20.43, 27.52], [4.38, 18.68, 28.83], [2.43, 11.73, 29.09], [2.27, 15.23, 28.68], [0.11, 13.58, 29.99], [2.18, 13.92, 50.92], [4.32, 10.82, 50.92], [0.99, 12.37, 50.74], [3.26, 9.81, 49.55], [4.46, 13.3, 49.51], [2.05, 11.44, 49.51], [0.99, 12.37, 48.04], [4.41, 10.64, 48.1], [2.1, 14.1, 48.1], [2.08, 11.52, 46.66], [4.42, 13.22, 46.67], [0.99, 9.81, 46.68], [3.26, 12.37, 45.25], [4.43, 10.71, 45.25], [2.08, 14.02, 45.25], [0.99, 14.93, 43.84], [4.43, 13.21, 43.83], [2.08, 11.53, 43.83], [2.08, 14.09, 42.43], [4.43, 10.65, 42.43], [0.99, 12.37, 42.42], [3.26, 9.8, 41.01], [4.43, 13.27, 41.01], [2.08, 11.46, 41.01], [0.99, 12.37, 39.6], [4.43, 10.65, 39.59], [2.08, 14.09, 39.59], [2.08, 11.53, 38.19], [4.43, 13.21, 38.19], [0.99, 9.81, 38.18], [3.26, 12.37, 36.77], [4.43, 10.71, 36.77], [2.08, 14.02, 36.77], [1.01, 14.96, 35.44], [4.41, 13.25, 35.36], [2.08, 11.59, 35.28], [2.89, 14.66, 32.93], [4.33, 10.65, 33.75], [0.77, 12.28, 33.98], [4.28, 15.41, 31.78], [0.63, 13.83, 32.98], [2.02, 11.46, 32.42], [2.03, 13.29, 31.96], [3.78, 10.51, 30.72], [2.56, 15.99, 30.74], [2.18, 8.8, 50.92], [4.32, 5.69, 50.92], [0.99, 7.24, 50.74], [3.26, 4.68, 49.55], [4.46, 8.17, 49.51], [2.05, 6.32, 49.51], [0.99, 7.24, 48.04], [4.41, 5.52, 48.1], [2.1, 8.97, 48.1], [2.08, 6.4, 46.66], [4.42, 8.09, 46.67], [0.99, 4.68, 46.68], [3.26, 7.24, 45.25], [4.43, 5.58, 45.25], [2.08, 8.9, 45.25], [0.99, 9.81, 43.84], [4.43, 8.08, 43.83], [2.08, 6.4, 43.83], [2.08, 8.96, 42.43], [4.43, 5.52, 42.43], [0.99, 7.24, 42.42], [3.26, 4.68, 41.01], [4.43, 8.15, 41.01], [2.08, 6.33, 41.01], [0.99, 7.24, 39.6], [4.43, 5.52, 39.59], [2.08, 8.97, 39.59], [2.08, 6.4, 38.19], [4.43, 8.08, 38.19], [0.99, 4.68, 38.18], [3.26, 7.24, 36.77], [4.43, 5.58, 36.77], [2.08, 8.9, 36.77], [0.96, 9.72, 35.4], [4.37, 8.1, 35.29], [2.07, 6.42, 35.34], [1.93, 8.96, 33.82], [4.35, 5.43, 33.81], [0.9, 7.05, 33.94], [3.13, 9.73, 32.44], [4.36, 8.16, 32.45], [2.03, 6.26, 32.43], [0.83, 7.18, 31.22], [0.24, 7.42, 29.36], [2.05, 8.7, 30.97], [2.18, 3.67, 50.92], [4.32, 0.57, 50.92], [0.99, 2.12, 50.74], [3.26, 20.06, 49.55], [4.46, 3.04, 49.51], [2.05, 1.19, 49.51], [0.99, 2.12, 48.04], [4.41, 0.39, 48.1], [2.1, 3.84, 48.1], [2.08, 1.27, 46.66], [4.42, 2.96, 46.67], [0.99, 20.06, 46.68], [3.26, 2.11, 45.25], [4.43, 0.46, 45.25], [2.08, 3.77, 45.25], [0.99, 4.68, 43.84], [4.43, 2.96, 43.83], [2.08, 1.28, 43.83], [2.08, 3.84, 42.43], [4.43, 0.39, 42.43], [0.99, 2.11, 42.42], [3.26, 20.06, 41.01], [4.43, 3.02, 41.01], [2.08, 1.21, 41.01], [0.99, 2.11, 39.6], [4.43, 0.39, 39.59], [2.08, 3.84, 39.59], [2.08, 1.27, 38.19], [4.43, 2.96, 38.19], [0.99, 20.06, 38.18], [3.26, 2.11, 36.77], [4.43, 0.46, 36.77], [2.08, 3.77, 36.77], [0.94, 4.66, 35.34], [4.4, 2.98, 35.35], [2.08, 1.32, 35.34], [2.02, 3.74, 33.82], [0.04, 0.36, 33.83], [0.92, 2.12, 34.08], [3.15, 4.52, 32.36], [4.43, 2.92, 32.57], [2.32, 0.87, 32.44], [1.07, 1.82, 31.63], [4.49, 0.46, 30.98], [4.36, 5.64, 31.13], [2.18, 19.05, 50.92], [4.32, 15.95, 50.92], [0.99, 17.5, 50.74], [3.26, 14.93, 49.55], [4.46, 18.42, 49.51], [2.05, 16.57, 49.51], [0.99, 17.5, 48.04], [4.41, 15.77, 48.1], [2.1, 19.23, 48.1], [2.08, 16.65, 46.66], [4.42, 18.34, 46.67], [0.99, 14.93, 46.68], [3.26, 17.49, 45.25], [4.43, 15.84, 45.25], [2.08, 19.15, 45.25], [0.99, 20.06, 43.84], [4.43, 18.34, 43.83], [2.08, 16.66, 43.83], [2.08, 19.22, 42.43], [4.43, 15.77, 42.43], [0.99, 17.5, 42.42], [3.26, 14.93, 41.01], [4.43, 18.4, 41.01], [2.08, 16.59, 41.01], [0.99, 17.5, 39.6], [4.43, 15.78, 39.59], [2.08, 19.22, 39.59], [2.08, 16.66, 38.19], [4.43, 18.34, 38.19], [0.99, 14.93, 38.18], [3.26, 17.49, 36.77], [4.43, 15.84, 36.77], [2.08, 19.15, 36.77], [1.06, 20.15, 35.4], [4.52, 18.23, 35.33], [2.16, 16.56, 35.34], [2.42, 19.39, 34.22], [1.0, 16.41, 32.95], [1.45, 17.79, 34.06], [3.49, 19.75, 32.53], [0.87, 18.97, 32.3], [3.24, 17.65, 32.67], [1.81, 17.59, 31.42], [0.34, 17.03, 30.38], [2.89, 19.02, 30.61]], "relaxed_positions_A": [[2.26, 0.31, 6.68], [4.53, 0.82, 7.08], [4.53, 7.63, 7.32], [2.26, 6.0, 8.44], [2.26, 9.18, 8.4], [4.53, 2.14, 8.87], [2.26, 0.58, 9.95], [4.53, 7.8, 10.25], [2.26, 7.82, 10.27], [4.53, 4.66, 10.46], [2.27, 2.79, 11.85], [2.27, 6.26, 11.9], [2.27, 9.73, 11.95], [4.53, 7.83, 13.3], [0.0, 4.76, 13.6], [2.27, 4.76, 13.6], [0.0, 1.68, 13.9], [0.0, 10.04, 15.25], [2.27, 3.26, 15.3], [2.27, 6.73, 15.34], [4.53, 4.83, 16.69], [0.0, 1.76, 16.99], [2.27, 1.76, 16.99], [2.27, 8.93, 17.29], [0.0, 7.04, 18.64], [2.27, 0.25, 18.69], [2.27, 3.73, 18.74], [4.53, 1.83, 20.08], [2.27, 9.01, 20.38], [0.0, 9.01, 20.38], [2.27, 5.93, 20.69], [0.0, 4.03, 22.03], [0.0, 7.51, 22.08], [2.27, 0.72, 22.13], [2.27, 9.08, 23.47], [2.27, 6.0, 23.78], [0.0, 6.0, 23.78], [2.27, 2.93, 24.08], [4.48, 1.03, 25.51], [4.51, 4.47, 25.46], [0.02, 7.97, 25.47], [2.28, 6.1, 26.8], [2.2, 3.01, 27.17], [4.47, 2.9, 27.14], [0.09, 10.23, 27.43], [2.26, 8.33, 28.63], [4.36, 1.59, 29.04], [4.5, 5.22, 28.89], [2.21, 3.51, 30.09], [4.53, 10.56, 6.68], [2.26, 11.07, 7.08], [2.26, 17.89, 7.32], [4.53, 16.25, 8.44], [4.53, 19.44, 8.4], [2.26, 12.39, 8.87], [4.53, 10.84, 9.95], [2.26, 18.06, 10.25], [4.53, 18.07, 10.27], [2.26, 14.91, 10.46], [0.0, 13.04, 11.85], [0.0, 16.51, 11.9], [0.0, 19.98, 11.95], [2.27, 18.09, 13.3], [2.27, 15.01, 13.6], [0.0, 15.01, 13.6], [2.27, 11.94, 13.9], [2.27, 20.29, 15.25], [0.0, 13.51, 15.3], [0.0, 16.98, 15.34], [2.27, 15.08, 16.69], [2.27, 12.01, 16.99], [0.0, 12.01, 16.99], [0.0, 19.19, 17.29], [2.27, 17.29, 18.64], [0.0, 10.51, 18.69], [0.0, 13.98, 18.74], [2.27, 12.08, 20.08], [0.0, 19.26, 20.38], [2.27, 19.26, 20.38], [0.0, 16.19, 20.69], [2.27, 14.29, 22.03], [2.27, 17.76, 22.08], [0.0, 10.98, 22.13], [4.53, 19.33, 23.47], [0.0, 16.26, 23.78], [2.27, 16.26, 23.78], [0.0, 13.18, 24.08], [2.32, 11.23, 25.47], [2.29, 14.73, 25.43], [2.22, 18.27, 25.51], [4.52, 16.39, 26.84], [0.06, 13.19, 27.1], [2.33, 13.25, 27.24], [2.13, 20.43, 27.57], [4.35, 18.65, 28.79], [2.44, 11.74, 29.05], [2.27, 15.22, 28.68], [0.15, 13.56, 30.02], [2.18, 13.91, 50.93], [4.33, 10.8, 50.93], [0.99, 12.35, 50.75], [3.26, 9.79, 49.56], [4.46, 13.28, 49.53], [2.05, 11.42, 49.53], [0.99, 12.35, 48.06], [4.41, 10.62, 48.12], [2.1, 14.08, 48.12], [2.09, 11.5, 46.68], [4.42, 13.2, 46.68], [0.99, 9.79, 46.69], [3.26, 12.35, 45.26], [4.43, 10.69, 45.26], [2.09, 14.01, 45.26], [0.99, 14.91, 43.85], [4.43, 13.19, 43.84], [2.08, 11.51, 43.84], [2.08, 14.07, 42.44], [4.43, 10.63, 42.44], [0.99, 12.35, 42.43], [3.26, 9.79, 41.02], [4.43, 13.26, 41.02], [2.09, 11.44, 41.02], [0.99, 12.35, 39.62], [4.43, 10.63, 39.61], [2.08, 14.08, 39.61], [2.08, 11.51, 38.2], [4.43, 13.19, 38.2], [0.99, 9.79, 38.2], [3.26, 12.35, 36.79], [4.43, 10.69, 36.79], [2.09, 14.01, 36.79], [1.02, 14.93, 35.28], [4.41, 13.22, 35.39], [2.06, 11.56, 35.34], [2.91, 14.68, 32.93], [4.33, 10.61, 33.81], [0.77, 12.23, 33.97], [4.3, 15.42, 31.77], [0.67, 13.87, 33.08], [2.01, 11.46, 32.57], [2.04, 13.27, 32.01], [3.68, 10.56, 30.76], [2.58, 16.01, 30.75], [2.18, 8.78, 50.93], [4.33, 5.68, 50.93], [0.99, 7.23, 50.75], [3.26, 4.66, 49.56], [4.46, 8.15, 49.53], [2.05, 6.3, 49.53], [0.99, 7.23, 48.06], [4.41, 5.5, 48.12], [2.1, 8.95, 48.12], [2.09, 6.38, 46.68], [4.42, 8.07, 46.68], [0.99, 4.66, 46.69], [3.26, 7.22, 45.26], [4.43, 5.57, 45.26], [2.09, 8.88, 45.26], [0.99, 9.79, 43.85], [4.43, 8.07, 43.84], [2.08, 6.39, 43.84], [2.08, 8.95, 42.44], [4.43, 5.5, 42.44], [0.99, 7.22, 42.43], [3.26, 4.66, 41.02], [4.43, 8.13, 41.02], [2.09, 6.32, 41.02], [0.99, 7.22, 39.62], [4.43, 5.5, 39.61], [2.08, 8.95, 39.61], [2.08, 6.38, 38.2], [4.43, 8.07, 38.2], [0.99, 4.66, 38.2], [3.26, 7.22, 36.79], [4.43, 5.57, 36.79], [2.09, 8.88, 36.79], [0.94, 9.71, 35.36], [4.38, 8.08, 35.34], [2.06, 6.4, 35.38], [1.95, 8.93, 33.88], [4.36, 5.44, 33.86], [0.91, 7.04, 33.93], [3.11, 9.71, 32.46], [4.38, 8.18, 32.49], [2.04, 6.25, 32.5], [0.84, 7.17, 31.24], [0.29, 7.4, 29.42], [2.07, 8.65, 31.02], [2.18, 3.65, 50.93], [4.33, 0.55, 50.93], [0.99, 2.1, 50.75], [3.26, 20.04, 49.56], [4.46, 3.03, 49.53], [2.05, 1.17, 49.53], [0.99, 2.1, 48.06], [4.41, 0.37, 48.12], [2.1, 3.83, 48.12], [2.09, 1.25, 46.68], [4.42, 2.94, 46.68], [0.99, 20.04, 46.69], [3.26, 2.1, 45.26], [4.43, 0.44, 45.26], [2.09, 3.75, 45.26], [0.99, 4.66, 43.85], [4.43, 2.94, 43.84], [2.08, 1.26, 43.84], [2.08, 3.82, 42.44], [4.43, 0.38, 42.44], [0.99, 2.1, 42.43], [3.26, 20.04, 41.02], [4.43, 3.0, 41.02], [2.09, 1.19, 41.02], [0.99, 2.1, 39.62], [4.43, 0.38, 39.61], [2.08, 3.82, 39.61], [2.08, 1.26, 38.2], [4.43, 2.94, 38.2], [0.99, 20.04, 38.2], [3.26, 2.1, 36.79], [4.43, 0.44, 36.79], [2.09, 3.75, 36.79], [0.94, 4.65, 35.28], [4.42, 2.96, 35.4], [2.07, 1.3, 35.39], [2.05, 3.74, 33.88], [0.02, 0.37, 33.9], [0.94, 2.11, 34.08], [3.16, 4.51, 32.36], [4.44, 2.93, 32.64], [2.28, 0.9, 32.52], [1.06, 1.86, 31.64], [4.45, 0.53, 31.05], [4.36, 5.64, 31.17], [2.18, 19.03, 50.93], [4.33, 15.93, 50.93], [0.99, 17.48, 50.75], [3.26, 14.92, 49.56], [4.46, 18.41, 49.53], [2.05, 16.55, 49.53], [0.99, 17.48, 48.06], [4.41, 15.75, 48.12], [2.1, 19.21, 48.12], [2.09, 16.63, 46.68], [4.42, 18.32, 46.68], [0.99, 14.92, 46.69], [3.26, 17.48, 45.26], [4.43, 15.82, 45.26], [2.09, 19.13, 45.26], [0.99, 20.04, 43.85], [4.43, 18.32, 43.84], [2.08, 16.64, 43.84], [2.08, 19.2, 42.44], [4.43, 15.76, 42.44], [0.99, 17.48, 42.43], [3.26, 14.91, 41.02], [4.43, 18.38, 41.02], [2.09, 16.57, 41.02], [0.99, 17.48, 39.62], [4.43, 15.76, 39.61], [2.08, 19.2, 39.61], [2.08, 16.64, 38.2], [4.43, 18.32, 38.2], [0.99, 14.91, 38.2], [3.26, 17.48, 36.79], [4.43, 15.82, 36.79], [2.09, 19.13, 36.79], [1.05, 20.14, 35.38], [4.53, 18.22, 35.38], [2.17, 16.55, 35.36], [2.42, 19.42, 34.27], [0.98, 16.43, 32.98], [1.49, 17.8, 34.03], [3.48, 19.79, 32.54], [0.86, 19.0, 32.33], [3.21, 17.7, 32.72], [1.82, 17.62, 31.41], [0.34, 17.06, 30.42], [2.94, 19.04, 30.64]], "largest_force_eV_per_A": 0.065}, "notes_on_the_results": {"warnings": ["The joined cell has rearranged, moving an atom of F in Li₂ZrF₆ by 2.9 Å, and another search could end elsewhere.", "The crystals have begun to react or mix, and the values include that. These atoms have lost at least half of their shortest bonds to their own crystal, and are bonded to the other: 1 F of Li₂ZrF₆ (from Li to Ca) and 1 F of Li₂ZrF₆ (from Zr to Ca)."]}, "run_times": ["structure search with the learned potential PET-MAD and D3 (278 atoms): 484 s on 16 vCPUs (Intel Xeon).", "r²SCAN+rVV10 potentials and edges of a bulk crystal in our DFT code, 2 runs (7 to 9 atoms): 5 to 6 s each on 16 vCPUs (AMD EPYC).", "HSE06 band edges of a bulk crystal in our DFT code, 2 runs (7 to 9 atoms): 6 to 9 s each on 16 vCPUs (AMD EPYC).", "r²SCAN+rVV10 relaxation of a slab in our DFT code, 4 runs (98 to 278 atoms): 190 to 3,260 s each on 16 vCPUs (Intel Xeon).", "r²SCAN+rVV10 single point of a slab in our DFT code, 2 runs (278 atoms): 587 to 591 s each on 60 vCPUs (Intel Xeon).", "r²SCAN+rVV10 single point of a slab in our DFT code, 3 runs (98 to 180 atoms): 156 to 243 s each on 16 vCPUs (Intel Xeon).", "r²SCAN+rVV10 relaxation of a slab in our DFT code (278 atoms): 2,117 s on 60 vCPUs (Intel Xeon)."]}